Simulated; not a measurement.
{"solid": "TiCl3", "about": "A crystal that was tested as a rival to conductors in their atomic layer deposition. It may be unstable, or no solid at these temperatures. It was relaxed from 3 structures of databases, of which the lowest goes on, with no shaking. No other forms were searched, so this needn't be the lowest or the usual one.", "method": "Plane-wave PAW DFT, with no Hubbard U or spin–orbit coupling. rev-vdW-DF2 made the structures, and the other functionals are single points on those. Each energy had a search for lower electronic states, and is extrapolated to no smearing. optB88-vdW is close kin to rev-vdW-DF2, so their agreement shows little, and RPBE has no dispersion, which leaves layered and molecular crystals strained or unbound. Every functional's thermal terms come from rev-vdW-DF2's harmonic phonons (by phonopy), at a fixed volume, with no electronic, magnetic or configurational entropy. Melting, sublimation and other changes of phase are ignored.", "lab_check": "This sort of solid hasn't been checked against measurements here.", "formation_in_eV_an_atom": {"from": "solid Ti and Cl₂ as an ideal gas at 1 bar", "static_energy": {"rev-vdW-DF2": -1.8, "r²SCAN+rVV10": -1.986, "optB88-vdW": -1.878, "RPBE": -1.544}, "agreement_on_that": "The methods agree on the sign, and range over 0.44 eV an atom, or 25% of their mean.", "enthalpy_at_298_K": {"rev-vdW-DF2": -1.785, "r²SCAN+rVV10": -1.971, "optB88-vdW": -1.864, "RPBE": -1.529}, "free_energy_at_200_°C": {"rev-vdW-DF2": -1.504, "r²SCAN+rVV10": -1.69, "optB88-vdW": -1.582, "RPBE": -1.248}, "free_energy_at_300_°C": {"rev-vdW-DF2": -1.447, "r²SCAN+rVV10": -1.633, "optB88-vdW": -1.525, "RPBE": -1.19}, "free_energy_at_400_°C": {"rev-vdW-DF2": -1.39, "r²SCAN+rVV10": -1.576, "optB88-vdW": -1.469, "RPBE": -1.134}}, "in_rev-vdW-DF2": {"space_group": "P6_3/mcm (193)", "volume_in_Å³_an_atom": 23.76, "shortest_distances_in_Å": {"Cl–Cl": 3.371, "Cl–Ti": 2.405, "Ti–Ti": 2.826}, "structure": {"cell": {"a_Å": 6.232, "b_Å": 6.232, "c_Å": 5.653, "alpha": 90.0, "beta": 90.0, "gamma": 120.0}, "fractional_positions": "Ti 0.0000 0.0000 0.0000; Ti 0.0000 0.0000 0.5000; Cl 0.6877 0.0000 0.7500; Cl 0.0000 0.3123 0.2500; Cl 0.3123 0.0000 0.2500; Cl 0.0000 0.6877 0.7500; Cl 0.6877 0.6877 0.2500; Cl 0.3123 0.3123 0.7500"}, "other_forms": [{"space_group": "C2/m (12)", "higher_by_eV_an_atom": 0.016}, {"space_group": "P3_112 (151)", "higher_by_eV_an_atom": 0.018}], "phonons": {"atoms_in_the_supercell": 24, "highest_in_cm⁻¹_with_no_LO–TO_splitting": 380, "zero_point_energy_in_eV_an_atom": 0.034, "entropy_at_298_K_in_J/K_a_mole_of_formula_units": 134.5}}, "Kohn–Sham_gap_in_eV_on_the_k-mesh,_which_can_miss_the_band_edges_or_a_crossing": {"rev-vdW-DF2": 0.0, "r²SCAN+rVV10": 0.62, "optB88-vdW": 0.0, "RPBE": 0.0}, "moments_in_μB": {"rev-vdW-DF2": {"largest_on_an_atom": 0.14, "net_a_formula_unit": 0.17}, "r²SCAN+rVV10": {"largest_on_an_atom": 0.55, "net_a_formula_unit": 0.0}, "optB88-vdW": {"largest_on_an_atom": 0.14, "net_a_formula_unit": 0.17}, "RPBE": {"largest_on_an_atom": 0.15, "net_a_formula_unit": 0.17}}, "doubts": ["Only collinear magnetic orders that fit this cell were searched. Without a U these functionals describe such a salt's open d shells poorly.", "Some of these results are doubtful; see the notes after them."], "notes_on_the_results": {"doubts": ["2.2% of its modes are imaginary, down to 139i cm⁻¹, so either this structure would distort or the supercell or its k-mesh is too small. They count as 50 cm⁻¹, which makes its entropy doubtful."]}, "run_times": ["rev-vdW-DF2 relaxation of a crystal, 3 runs (8 to 24 atoms): 7 to 18 s each on 16 vCPUs (AMD EPYC).", "rev-vdW-DF2 single point, with a search for lower electronic states, 3 runs (8 to 24 atoms): 13 to 218 s each on 16 vCPUs (AMD EPYC).", "r²SCAN+rVV10 single point, with a search for lower electronic states (8 atoms): 23 s on 16 vCPUs (AMD EPYC).", "optB88-vdW single point, with a search for lower electronic states (8 atoms): 12 s on 16 vCPUs (AMD EPYC).", "RPBE single point, with a search for lower electronic states (8 atoms): 23 s on 16 vCPUs (AMD EPYC).", "rev-vdW-DF2 forces for phonopy's finite displacements, in the DFT code (24 atoms): 41 s on 16 vCPUs (AMD EPYC)."]}